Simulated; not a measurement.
{"reaction": "InCp + Al(CH3)3 → In(CH3) + Al(CH3)2Cp", "what": "Exchange of ligands in the gas: Cp on In changes places with CH3 on the Al of Al(CH3)3.", "abbreviations": {"Cp": "cyclopentadienyl, C5H5"}, "about": "One reaction of two uncharged molecules in the gas. The first is a precursor for atomic layer or chemical vapour deposition, a fragment of one or the product of its earlier exchanges, and the other a co-reactant, etchant, by-product or radical that it may meet. Such reactions run where doses overlap, and are only analogues of those on a surface. The reaction was listed by rule, so the same pair may react faster in another way, and its molecules may never have been made. Each is taken as a monomer, though some, such as BH3 and many of Al's, dimerise. Formulas show which atoms are joined, and no multiple bonds.", "method": {"program": "PySCF 2.15.1, in Gaussian basis sets with density fitting. Elements beyond Kr have scalar-relativistic core potentials, and lighter ones no relativity.", "search": "The learned potential OrbMol-v2 searched each molecule's shapes, conformers and spins. It sought the path from random guesses with the bonds half made, and by drawing the free molecules together, and followed each saddle down on both sides. Isomers of one complex are taken to interconvert freely.", "structures": "The lowest few forms of each molecule and the lowest path's saddles were relaxed in ωB97X-D3(BJ), in def2-TZVP with def2-SVP on C and H. So were that path's intermediates, and the reactants' complex and the deepest one where the potential binds them by over 34 kJ/mol, in one whole spin. That functional also gave the harmonic vibrations (by finite differences), the dipoles, the Mayer bond orders and the Hirshfeld charges, whose free atoms are spherical, spin-restricted Hartree–Fock ones.", "energies": "Single points on those structures in def2-TZVPD, with no counterpoise correction. ωB97M-V is the main method, and each molecule has the spin that is lowest in it. Open shells are unrestricted, and so is a singlet saddle, pair's complex or molecule with a partly filled d shell, where ωB97X-D3(BJ) finds that lower. Those states were tested for stability only in that functional, from which the others start. The d⁰ molecules of Cr, Ru and Os were tested too, unless a doubt says otherwise, but are taken as open shells only where all four functionals prefer that by 8 kJ/mol or more, since exact exchange favours it. Other singlet molecules are restricted and untested. r²SCAN has no exact exchange, and usually puts barriers too low. Spin–orbit coupling is left out, but for the levels of free O, OH and halogen atoms, which are from separate first-order PBE0 runs in our DFT code.", "CCSD(T)": "On restricted Hartree–Fock orbitals with a frozen core, in def2-TZVPP, plus MP2's change on going to def2-QZVPP. It isn't extrapolated to a complete basis. Transition metals' outer s and p shells, and the d shells of Ga to Br and In to I, are correlated in these valence bases with no counterpoise correction, which overbinds their saddles and complexes (by up to 26 kJ/mol, or 39%, in a few tests in MP2).", "thermal_terms": "Ideal gases at 1 bar, of rigid rotors with unscaled harmonic vibrations, each in one conformer. The entropy of modes under about 100 cm⁻¹ is damped by Grimme's formula. All the methods share these terms.", "rates": "Transition-state theory from the free reactants over each saddle, with Eckart's tunnelling. That is in series with their meeting, as hard spheres 5 Å across, and with the products' parting, by detailed balance with such a meeting (or for a single product, with its falling apart at kT/h). They're forward rates, in the limit of high pressure, with any complex in a steady state. An error of 10 kJ/mol changes one eightfold at 300 °C. The shared entropies' error can be tenfold too, and isn't in the spread."}, "known_errors": ["Against measurements on small molecules, ωB97M-V missed three of our five marks. Its reaction enthalpies are off by 7 kJ/mol on average (8%) in 27 cases with no transition metal, which passed, and by 20 (24%) in 14 with one, which missed. Its 16 rates of abstraction are off threefold on average, which passed. Its 12 other rates are off twentyfold, and their changes between like cases by 106%, which missed. The worst are its only two of transition metals: Ti(NMe2)4 with NH3 is ten million times too slow, for no known reason, and Fe(CO)4 with H2, which changes spin, 20,000 times too fast. Its 20 activation energies are off by 7 kJ/mol (42%), which missed. In that order CCSD(T), which lacks that Ti case, is off by 6%, 16%, elevenfold, eightfold and 21%. Four more cases have no calculated rate. Nearly all the rates are of silanes and germanes, and none is of Mo, W, Ru, Rh or Ir, nor of an exchange between centres, a silylation, an addition to an oxo or a transfer of O.", "In 47 random cases with a rate, most of them small, a separate search from other random starts gave one over ten times higher in 1 (2%), by 300,000 times, and over ten times lower in 2.", "DFT refines only the potential's lowest saddle for a stage, unless that fails. "], "molecules": {"InCp": {"spin": "singlet", "reacting_bonds": ["In–C 2.59 Å, order 0.27; summed over that group's 5 donor atoms, 1.35"], "charges_e": ["In +0.23"], "dipole_D": 0.81, "symmetry_number": 5}, "Al(CH3)3": {"spin": "singlet", "reacting_bonds": ["Al–C 1.96 Å, order 1.05"], "dipole_D": 0.01, "symmetry_number": 6}, "In(CH3)": {"spin": "singlet", "reacting_bonds": ["In–C 2.22 Å, order 0.96"], "charges_e": ["In +0.27"], "dipole_D": 0.13, "symmetry_number": 3}, "Al(CH3)2Cp": {"spin": "singlet", "reacting_bonds": ["Al–C 2.26 Å, order 0.42; summed over that group's 5 donor atoms, 1.88"], "charges_e": ["Al +0.50"], "dipole_D": 0.93, "symmetry_number": 1}}, "reaction_enthalpy_at_298_K_kJ_mol": {"ωB97M-V": 99.7, "PW6B95-D3(BJ)": 100.7, "PBE0-D3(BJ)": 99.2, "r²SCAN-D4": 106.3, "CCSD(T)": 116.9, "range": "17.7 kJ/mol, 17% of their mean size", "signs": "agree"}, "of_which_zero_point_kJ_mol": -0.3, "reaction_entropy_at_298_K_J_mol_K": 1.6, "ωB97M-V_reaction_free_energy_at_1_bar_kJ_mol": {"100 °C": 99.2, "200 °C": 99.0, "300 °C": 98.8, "400 °C": 98.7}, "paths": [{"whole_spin": "singlet", "tries": 128, "path": "The lowest found. A lower one may exist.", "stages": [{"saddle_between": "the reactants' complex and the products' complex, by descents on the potential, whose saddle is like this one", "imaginary_mode_cm-1": "42i", "enthalpy_over_the_free_reactants_at_298_K_kJ_mol": {"ωB97M-V": 86.9, "PW6B95-D3(BJ)": 82.9, "PBE0-D3(BJ)": 83.2, "r²SCAN-D4": 92.3, "range": "9.4 kJ/mol, 11% of their mean size", "signs": "agree"}, "of_which_zero_point_kJ_mol": 3.8, "entropy_at_298_K_J_mol_K": -159.7, "parting": ["In–C 3.87 Å, order 0.00", "Al–C 4.09 Å, order 0.00"], "forming": ["In–C 2.22 Å, order 0.97", "Al–C 2.26 Å, order 0.45; summed over that group's 5 donor atoms, 1.97"], "charge_on_the_first_reactants_atoms_e": 0.19, "structure_Å": "In 0.00 0.00 0.00; C -2.36 2.32 2.02; H -1.84 2.82 1.20; C -3.76 2.33 2.26; H -4.51 2.77 1.62; C -4.00 1.54 3.41; H -4.98 1.32 3.85; C -2.74 1.10 3.92; H -2.59 0.46 4.79; C -1.73 1.59 3.07; H -0.66 1.38 3.15; Al -3.08 0.18 1.85; C -1.16 -1.15 -1.51; H -1.03 -2.24 -1.38; H -0.83 -0.89 -2.53; H -2.24 -0.94 -1.45; C -4.39 -0.06 0.42; H -4.16 0.60 -0.44; H -4.40 -1.10 0.04; H -5.42 0.19 0.74; C -1.97 -1.44 2.09; H -2.57 -2.12 2.73; H -1.01 -1.30 2.60; H -1.82 -1.99 1.15"}], "lowest_complexes_found": [{"what": "the products' complex", "enthalpy_over_the_free_reactants_at_298_K_kJ_mol": {"ωB97M-V": 55.6, "PW6B95-D3(BJ)": 53.3, "PBE0-D3(BJ)": 47.0, "r²SCAN-D4": 47.2, "range": "8.6 kJ/mol, 17% of their mean size", "signs": "agree"}, "entropy_at_298_K_J_mol_K": -166.9, "parting": ["In–C 3.32 Å, order 0.04", "Al–C 2.09 Å, order 0.77"], "forming": ["In–C 2.61 Å, order 0.32", "Al–C 2.08 Å, order 0.67; summed over that group's 5 donor atoms, 1.15"], "other_bonds_between_the_two": ["In–C 2.61 Å, order 0.32"], "charge_on_the_first_reactants_atoms_e": 0.17}]}], "rates": {"°C": [100, 200, 300, 400], "log10_rate_constant_cm3_per_molecule_and_s": {"ωB97M-V": [-27.0, -24.3, -22.5, -21.2], "PW6B95-D3(BJ)": [-26.4, -23.8, -22.1, -20.9], "PBE0-D3(BJ)": [-26.5, -23.9, -22.2, -20.9], "r²SCAN-D4": [-27.8, -24.9, -23.0, -21.6], "range": [1.4, 1.1, 0.9, 0.7]}, "ωB97M-V_log10_chance_per_collision": [-17.5, -14.8, -13.1, -11.8], "ωB97M-V_limited_at_300_°C_by": "a saddle", "ωB97M-V_tunnelling_factor_at_the_highest_saddle": [1.0, 1.0, 1.0, 1.0]}, "doubts": ["Some of these results are doubtful; see the notes after them."], "notes_on_the_results": {"doubts": ["DFT didn't confirm the potential's lowest saddle for a stage of the singlet path, so the one given is from its next, which was up to 39 kJ/mol higher."]}, "run_times": ["search over shapes, conformers and spins, with the learned potential OrbMol-v2, 4 runs (5 to 19 atoms): 14 to 73 s each on 4 vCPUs (AMD EPYC).", "ωB97X-D3(BJ) relaxations and vibrations, and single points in four functionals, in PySCF, 3 runs (5 to 13 atoms): 48 to 326 s each on 4 vCPUs (AMD EPYC).", "ωB97X-D3(BJ) relaxations and vibrations, and single points in four functionals, in PySCF (19 atoms): 802 s on 8 vCPUs (AMD EPYC).", "search for a reaction's path, with the learned potential OrbMol-v2, 2 runs (24 atoms): 997 to 1,254 s each on 16 vCPUs (AMD EPYC).", "ωB97X-D3(BJ) saddle search and vibrations, and single points in four functionals, in PySCF (24 atoms): 5,716 s on 8 vCPUs (AMD EPYC).", "ωB97X-D3(BJ) relaxation of a complex, its vibrations, and single points in four functionals, in PySCF (24 atoms): 1,723 s on 8 vCPUs (AMD EPYC).", "CCSD(T) in a triple-zeta basis, and MP2 in that and a quadruple-zeta one, in PySCF, 2 runs (11 to 19 atoms): 624 to 1,857 s each on 16 vCPUs (AMD EPYC, Intel Xeon).", "CCSD(T) in a triple-zeta basis, and MP2 in that and a quadruple-zeta one, in PySCF (13 atoms): 398 s on 8 vCPUs (AMD EPYC).", "CCSD(T) in a triple-zeta basis, and MP2 in that and a quadruple-zeta one, in PySCF (5 atoms): 21 s on 4 vCPUs (Intel Xeon)."]}